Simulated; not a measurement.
{"formula": "Mg2Ir3PdSi4", "space_group": "P-4m2", "property": "orbital make-up of the electronic states", "method": {"name": "r²SCAN, with Löwdin's projections of the states", "program": "our DFT code", "known_error": "In our tests on 61 crystals, our DFT code and VASP agreed within 0.05 eV on a centre and 1 point on a share nine times in ten, but another choice of orbitals often changes a share by 10 to 60% of itself, and typically moves a centre by 0.1 eV, or by 0.3 for an early metal's d and 0.7 for a metal's p."}, "notes": ["Our DFT code projects the states on free atoms' orbitals, made orthogonal by Löwdin's method, and our own script averages over energy, so counts and shares are approximate.", "A shell's centre is the mean energy of the middle 80% of its filled states, over all its element's atoms, and its marks are the means around their 10% and 90% points. Its count includes its share of the bonds, so a formally empty shell has one too.", "Energies are from the Fermi level, and states are counted down to −12 eV, or −17 for Si 3p. A shell may have gaps between its marks, so its centre is a mean and needn't be a level. Weight in a distant band can pull a mark far out, and the centre too.", "Densities of states are of both spins, and are converged to about 5%, except beside narrow peaks and in dips. Those at the Fermi level are averaged over about 0.1 eV, so beside a steep edge they take in its tail.", "The rest of the states lies in shells that aren't named, such as most elements' outer s, or in no orbital, as between the atoms. Most metals' empty p shells aren't projected on, so their neighbours' counts and shares take in part of that weight.", "These states are calculated without spin–orbit coupling, which would split Ir 5d."], "values": {"filled_shells": {"Pd 4d": {"electrons_per_atom": 9.2, "centre_eV": -4.78, "lower_mark_eV": -6.9, "upper_mark_eV": -2.6}, "Ir 5d": {"electrons_per_atom": 8.2, "centre_eV": -3.85, "lower_mark_eV": -6.5, "upper_mark_eV": -1.8}, "Si 3p": {"electrons_per_atom": 2.9, "centre_eV": -4.79, "lower_mark_eV": -8.0, "upper_mark_eV": -1.2}}, "states_at_the_fermi_level_per_eV_per_atom": 0.34, "mean_states_per_eV_per_atom_in_ranges_from_the_fermi_level": {"−1.5 to 0 eV": 0.29, "−0.3 to 0 eV": 0.33, "0 to 0.3 eV": 0.34, "0 to 1.5 eV": 0.39}, "shares_at_the_fermi_level_percent": {"Si 3p": 41, "Ir 5d": 33, "Pd 4d": 4, "the rest": 22}, "states_at_the_fermi_level_per_eV_per_atom_of_its_element": {"Pd 4d": 0.14, "Ir 5d": 0.38, "Si 3p": 0.35}}, "structure": {"cell": {"a": 3.902, "c": 10.341}, "sites": [["Mg", "2g", 0, 0.5, 0.2509], ["Pd", "1a", 0, 0, 0], ["Ir", "1b", 0.5, 0.5, 0], ["Ir", "2g", 0, 0.5, 0.6369], ["Si", "1c", 0.5, 0.5, 0.5], ["Si", "1d", 0, 0, 0.5], ["Si", "2g", 0, 0.5, 0.8642]], "relaxed_in": "r²SCAN", "starting_structure": "a guess, made by putting other elements into a known structure and scaling its cell"}, "ground_state": {"method": "r²SCAN", "program": "our DFT code", "energy_above_hull_meV_per_atom": 67, "magnetic_order": "none"}, "notes_on_the_results": {"notes": ["Within 1.5 eV of the Fermi level the density of states, per eV and atom and averaged over about 0.1 eV, is highest (0.47) at +0.55 eV. Within 1.5 eV of the Fermi level it is lowest (0.21) at −0.55 eV."]}, "run_times": {"this_property": ["Our DFT code, r²SCAN single point with density of states (10 atoms, 324 k-points, 2,023-point k-mesh for the density of states): 16 s on 16 vCPUs (AMD EPYC)."]}}